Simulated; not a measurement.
{"material": "Nb2B3", "structure_type": "space group Cmcm", "space_group": "Cmcm (63)", "method": "Plane-wave PAW DFT, on a perfect, fully ordered crystal. r²SCAN, PBEsol and RPBE each relaxed it at 0 K within its space group, and searched its primitive cell for a lower electronic or magnetic state. Each keeps its own lattice. The main method is r²SCAN, whose lattice and moments any further method takes, with no such search. Spin–orbit coupling is left out unless it's named. The values are thermal means at 295 K over the interpolated bands' Fermi surface, of both spins. ρλ is the resistivity times the mean free path if every state has the same path, and at equal specularity and reflection a lower one usually means that walls and grain boundaries cost less. Its mean is that of the mean conductivity. The ballistic conductance is per area of the named plane. Sheets are counted in the double-zone scheme where the space group sticks bands together. A separate HSE06 run did search for a lower state, and the doubts give its result. These values have no lab check of their own.", "conventional_cell_by_method": {"r²SCAN": {"a_A": 3.3084, "b_A": 19.4911, "c_A": 3.1277}, "PBEsol": {"a_A": 3.2821, "b_A": 19.4154, "c_A": 3.1163}, "RPBE": {"a_A": 3.3285, "b_A": 19.6218, "c_A": 3.1475}}, "primitive_cell_in_r²SCAN": {"vectors_A": [[1.6542, -9.7455, 0.0], [1.6542, 9.7455, 0.0], [0.0, 0.0, 3.1277]], "fractional_sites": [["Nb", 0.9311, 0.0689, 0.25], ["Nb", 0.0689, 0.9311, 0.75], ["Nb", 0.2025, 0.7975, 0.25], ["Nb", 0.7975, 0.2025, 0.75], ["B", 0.6156, 0.3844, 0.25], ["B", 0.3844, 0.6156, 0.75], ["B", 0.5229, 0.4771, 0.25], ["B", 0.4771, 0.5229, 0.75], ["B", 0.3349, 0.6651, 0.25], ["B", 0.6651, 0.3349, 0.75]]}, "by_method": {"r²SCAN": {"rho_lambda_1e-16_ohm_m2": {"along a": 10.8, "along b": 14.5, "along c": 8.62, "mean": 10.8}, "ballistic_conductance_1e15_S_m2": {"(001)": 0.808, "(100)": 0.712, "(010)": 0.561, "(110)": 0.709, "(101)": 0.732, "(011)": 0.805, "(111)": 0.73, "mean over all planes": 0.694}, "area_of_both_spins_per_A2": 28.3, "mean_speed_1e5_m_s": 7.07, "states_per_eV_and_atom": 0.271}, "PBEsol": {"rho_lambda_1e-16_ohm_m2": {"along a": 10.9, "along b": 13.9, "along c": 8.39, "mean": 10.6}, "ballistic_conductance_1e15_S_m2": {"(001)": 0.828, "(100)": 0.714, "(010)": 0.578, "(110)": 0.711, "(101)": 0.741, "(011)": 0.825, "(111)": 0.738, "mean over all planes": 0.706}, "area_of_both_spins_per_A2": 28.8, "mean_speed_1e5_m_s": 6.86, "states_per_eV_and_atom": 0.28}, "RPBE": {"rho_lambda_1e-16_ohm_m2": {"along a": 11.1, "along b": 14.4, "along c": 8.63, "mean": 10.9}, "ballistic_conductance_1e15_S_m2": {"(001)": 0.805, "(100)": 0.698, "(010)": 0.56, "(110)": 0.695, "(101)": 0.724, "(011)": 0.802, "(111)": 0.721, "mean over all planes": 0.688}, "area_of_both_spins_per_A2": 28.0, "mean_speed_1e5_m_s": 6.6, "states_per_eV_and_atom": 0.293}, "r²SCAN with spin–orbit coupling": {"rho_lambda_1e-16_ohm_m2": {"along a": 10.9, "along b": 14.5, "along c": 8.65, "mean": 10.9}, "ballistic_conductance_1e15_S_m2": {"(001)": 0.805, "(100)": 0.708, "(010)": 0.558, "(110)": 0.705, "(101)": 0.729, "(011)": 0.802, "(111)": 0.727, "mean over all planes": 0.691}, "area_of_both_spins_per_A2": 28.2, "mean_speed_1e5_m_s": 7.03, "states_per_eV_and_atom": 0.271}, "LAK": {"rho_lambda_1e-16_ohm_m2": {"along a": 10.7, "along b": 14.7, "along c": 8.66, "mean": 10.8}, "ballistic_conductance_1e15_S_m2": {"(001)": 0.805, "(100)": 0.717, "(010)": 0.556, "(110)": 0.714, "(101)": 0.734, "(011)": 0.802, "(111)": 0.731, "mean over all planes": 0.694}, "area_of_both_spins_per_A2": 28.3, "mean_speed_1e5_m_s": 7.12, "states_per_eV_and_atom": 0.27}, "TASK": {"rho_lambda_1e-16_ohm_m2": {"along a": 10.9, "along b": 14.4, "along c": 8.62, "mean": 10.8}, "ballistic_conductance_1e15_S_m2": {"(001)": 0.808, "(100)": 0.709, "(010)": 0.561, "(110)": 0.706, "(101)": 0.73, "(011)": 0.805, "(111)": 0.728, "mean over all planes": 0.693}, "area_of_both_spins_per_A2": 28.3, "mean_speed_1e5_m_s": 7.43, "states_per_eV_and_atom": 0.258}, "HSE06": {"rho_lambda_1e-16_ohm_m2": {"along a": 10.8, "along b": 14.9, "along c": 8.74, "mean": 10.9}, "ballistic_conductance_1e15_S_m2": {"(001)": 0.797, "(100)": 0.707, "(010)": 0.549, "(110)": 0.704, "(101)": 0.726, "(011)": 0.794, "(111)": 0.723, "mean over all planes": 0.685}, "area_of_both_spins_per_A2": 27.9, "mean_speed_1e5_m_s": 7.88, "states_per_eV_and_atom": 0.24}}, "mean_rho_lambda": {"range_across_methods_as_percent_of_their_mean": 3.0, "over_copper's_in_the_same_functional": {"r²SCAN": 1.64, "PBEsol": 1.63, "RPBE": 1.58, "r²SCAN with spin–orbit coupling": 1.65, "LAK": 1.64, "TASK": 1.65, "HSE06": 1.66}}, "sheets_in_r²SCAN_at_0_K_with_at_least_1_percent_of_the_area": [{"copies": 1, "form": "open", "percent_of_the_area": 74.0, "mean_speed_1e5_m_s": 7.08}, {"copies": 1, "form": "open", "percent_of_the_area": 8.5, "mean_speed_1e5_m_s": 7.25}, {"copies": 1, "form": "open", "percent_of_the_area": 5.9, "mean_speed_1e5_m_s": 7.77}, {"copies": 4, "form": "closed, around electrons", "percent_of_the_area": 6.7, "mean_speed_1e5_m_s": 6.29}, {"copies": 2, "form": "closed, around electrons", "percent_of_the_area": 2.0, "mean_speed_1e5_m_s": 6.06}, {"copies": 2, "form": "closed, around electrons", "percent_of_the_area": 1.5, "mean_speed_1e5_m_s": 4.63}, {"copies": 2, "form": "closed, around holes", "percent_of_the_area": 1.5, "mean_speed_1e5_m_s": 8.58}], "percent_of_the_projected_states_within_0.1_eV_of_the_Fermi_level_in_r²SCAN": {"Nb p": 1, "Nb d": 82, "B s": 1, "B p": 17}, "notes_on_the_results": {"doubts": ["In HSE06 the program warned of a possible lower state, with a gap or unpaired spins, though true metals can get that warning too. A search of the primitive cell found none."]}, "run_times": ["r²SCAN relaxation of the crystal, with a search for lower electronic states, in the DFT code (10 atoms): 980 s on 32 vCPUs (Intel Xeon).", "PBEsol relaxation of the crystal, with a search for lower electronic states, in the DFT code (10 atoms): 340 s on 32 vCPUs (Intel Xeon).", "RPBE relaxation of the crystal, with a search for lower electronic states, in the DFT code (10 atoms): 224 s on 32 vCPUs (AMD EPYC 9755).", "r²SCAN Fermi surface, in the DFT code (10 atoms): 32 s on 16 vCPUs (AMD EPYC 9R45).", "PBEsol Fermi surface, in the DFT code (10 atoms): 42 s on 16 vCPUs (AMD EPYC).", "RPBE Fermi surface, in the DFT code (10 atoms): 56 s on 16 vCPUs (Intel Xeon).", "r²SCAN with spin–orbit coupling Fermi surface, in the DFT code (10 atoms): 156 s on 16 vCPUs (Intel Xeon 6975P-C).", "LAK Fermi surface, in the DFT code (10 atoms): 62 s on 16 vCPUs (Intel Xeon).", "TASK Fermi surface, in the DFT code (10 atoms): 31 s on 16 vCPUs (AMD EPYC).", "HSE06 Fermi surface, in the DFT code (10 atoms): 83 s on 16 vCPUs (AMD EPYC).", "HSE06 Fermi surface after a search for lower electronic states, in the DFT code (10 atoms): 356 s on 16 vCPUs (AMD EPYC 9R45)."]}